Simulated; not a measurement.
{"subject": "Diffusion of Cl along the Σ9 (221)[1-10] symmetric tilt boundary of Cu (fcc)", "series": ["Solutes and the host's own atoms diffusing along the Σ9 (221)[1-10] symmetric tilt boundary of Cu (fcc), in which the moving element changes", "Diffusion of Cl along grain boundaries of Cu (fcc), in which the boundary changes", "Diffusion of Cl along the Σ9 (221)[1-10] symmetric tilt boundary of metals, in which the host changes"], "method": "Plane-wave PAW r²SCAN, at a cutoff of 450 eV, with no spin–orbit coupling, zero-point energy, tunnelling or entropy. The periodic cell has 160 sites and one defect, 9.1 Å from its images. Its size is fixed, as are the atoms at its second boundary, 12.2 Å away. The perfect crystal's cell has 108 sites, and meshes that are about as dense. A learned potential proposed the defect's forms and the hops between them, some of several atoms at once, within about 4.5 Å of the boundary. An optimiser of ours then relaxed on r²SCAN's forces the forms that might be lowest, and the forms and saddles of the lowest routes, aiming at 0.03 eV/Å, on 5 k-points and with a Gaussian smearing of 0.25 eV. Those runs had no spin. It passed by those of the host's hops that the potential, corrected by the case's DFT results, put about 0.3 eV or more under their route's top. Hops in which atoms pass from site to site in a ring round the cell were left out. Each relaxed hop was traced from end to end, in steps that move no atom by more than about 1 Å, so a short one may have no points but its ends and its top. No frequencies were calculated. Each energy is a single point on 31 k-points, with a search for lower electronic states, extrapolated from a smearing of 0.15 eV. There the program solves a few k-points and interpolates to the rest, and the search's trials take a coarser mesh. The other methods are such single points on r²SCAN's deciding structures, on 31 k-points, scaled to their own volume of Cu: PBEsol (390 eV, lengths × 0.9964) and RPBE (390 eV, lengths × 1.0269). Lengths, charges and moments are r²SCAN's. A route is a chain of hops that carries Cl on without end, at least partly along the named direction, and its migration barrier is its highest point over that defect's lowest form. A guest and its vacancy or extra atom travel together, within about half the cell's width, so routes on which they part are left out. Each activation energy counts from the lowest state in its own cell, so where the boundary binds the mover it can have a higher one than the crystal and still carry more. An activation energy adds the cost of forming that defect from the lowest state of Cl in the same cell, with the host's atoms taken from or given to the perfect crystal.", "known_errors": "In random cases without a gap, a second search, twice as hard and on another potential, changed the easiest direction's value by 0.03 eV on average (2% of the mean value), and by over 0.1 eV in 4 of 32, and the other direction's by 0.02 eV on average (1% of the mean value), and by over 0.1 eV in 3 of 32. In tests, mostly of metals' grain boundaries, a new search in a cell of about twice the area changed the easiest direction's value by 0.15 eV on average (8% of the mean value), and by over 0.1 eV in 7 of 12, and the other direction's by 0.13 eV on average (6% of the mean value), and by over 0.1 eV in 3 of 11. One ordered boundary or interface at 0 K isn't a real one, which is more disordered and has many routes.", "lab_check": "This sort missed its lab check, of activation energies in metals. Differences between guests in one metal were off by 0.41 eV, or 148% of their measured size. Differences between metals' self-diffusion were off by 0.50 eV, or 54% of their measured size. Most guests' measurements are of the triple product, which includes segregation, and were compared with the route's top over the guest in the perfect crystal. The median of three of our higher-energy boundaries stood for a polycrystal. Each was taken in its easiest direction, though a real polycrystal needs the harder ones too.", "clean_boundary": {"method": "r²SCAN", "crystal": "fcc", "sigma": 9, "disorientation_deg": 38.94, "energy_J_m2": 0.876, "excess_volume_A": 0.25, "work_of_separation_J_m2": 2.66, "roomiest_hole_radius_A": 1.96, "roomiest_hole_radius_in_the_bulk_A": 1.79, "repeat_in_coincidence_cells": 1, "found_by": "A search of 1,177 trials on interatomic potentials, ranked by the learned PET-MAD, varied the grains' slide, the boundary's number of atoms and its repeat, at the crystal's composition. r²SCAN relaxed the lowest candidates, and this is the lowest of those that ended soundly, or the simplest that ties with it."}, "doubts": ["Some of these results are doubtful; see the notes after them."], "in_the_perfect_crystal": [{"defect": "Cl on a site", "searched": {"PET-MAD": {"starts": 5, "forms": 1}, "r²SCAN": {"forms": 1}}, "forms": [{"form": "A", "Cl": {"neighbours_A": {"Cu": [2.6, 2.6, 2.6, 2.61, 2.61, 2.61, 2.61, 2.62, 2.62, 2.62, 2.62, 2.62]}, "next_atom_beyond_those_A": 3.58, "Voronoi_volume_A3": 12.6, "from_the_nearest_Cu_site_A": 0.01, "Bader_charge_e": -0.61}, "over_the_lowest_form_eV": {"r²SCAN": 0.0}}], "lowest_form_over_the_lowest_state_of_Cl_here_eV": {"r²SCAN": 0.0, "PBEsol": 0.0, "RPBE": 0.0}}, {"defect": "Cl in place of Cu, with one Cu vacancy", "searched": {"PET-MAD": {"starts": 20, "forms": 5, "paths": 17}, "r²SCAN": {"forms": 2, "paths": 1, "further_tops_looked_at": 3}}, "forms": [{"form": "A", "Cl": {"neighbours_A": {"Cu": [2.33, 2.33, 2.33, 2.33]}, "next_atom_beyond_those_A": 2.82, "Voronoi_volume_A3": 15.1, "from_the_nearest_Cu_site_A": 1.17, "Bader_charge_e": -0.59}, "emptiest_Cu_site_before_it_was_emptied": {"neighbours_A": {"Cu": [2.53, 2.53, 2.53, 2.53, 2.53, 2.53, 2.53, 2.53, 2.53, 2.53, 2.53, 2.53]}, "next_atom_beyond_those_A": 3.58, "Voronoi_volume_A3": 11.4}, "nearest_atom_to_that_site_now_A": 1.36, "Cl_to_that_A": 1.36, "over_the_lowest_form_eV": {"r²SCAN": 0.0}}, {"form": "B", "Cl": {"neighbours_A": {"Cu": [2.58, 2.58, 2.59, 2.59, 2.6, 2.6, 2.61, 2.62, 2.63, 2.63, 2.67, 2.68]}, "next_atom_beyond_those_A": 3.56, "Voronoi_volume_A3": 12.6, "from_the_nearest_Cu_site_A": 0.04, "Bader_charge_e": -0.61}, "emptiest_Cu_site_before_it_was_emptied": {"neighbours_A": {"Cu": [2.53, 2.53, 2.53, 2.53, 2.53, 2.53, 2.53, 2.53, 2.53, 2.53, 2.53, 2.53]}, "next_atom_beyond_those_A": 3.58, "Voronoi_volume_A3": 11.4}, "nearest_atom_to_that_site_now_A": 2.43, "Cl_to_that_A": 4.42, "over_the_lowest_form_eV": {"r²SCAN": 0.86}}], "lowest_form_over_the_lowest_state_of_Cl_here_eV": {"r²SCAN": 0.28, "PBEsol": 0.47, "RPBE": 0.24}, "main_hops": [{"hop": 1, "between_forms": ["A", "B"], "atoms_that_move_A": [["Cu", 2.44], ["Cl", 1.21]], "Cl_at_the_top": {"neighbours_A": {"Cu": [2.37, 2.4, 2.42, 2.52, 2.59, 2.71, 2.75, 2.82, 2.86, 2.86, 2.94]}, "next_atom_beyond_those_A": 3.04, "Voronoi_volume_A3": 13.3, "Bader_charge_e": -0.6}, "top_over_its_two_ends_eV": {"r²SCAN": [1.16, 0.3]}, "top_over_the_lowest_form_eV": {"r²SCAN": 1.16}}], "lowest_route_in_any_direction": {"hops_in_a_repeat": 7, "repeat_A": 2.53, "highest_hop": 1, "migration_barrier_eV": {"r²SCAN": 1.16, "PBEsol": 1.12, "RPBE": 1.01}}}, {"defect": "Cl as an interstitial, or on a site beside an interstitial Cu atom", "not_calculated": "The learned potential put this defect's forms, and any routes that it found, over 1 eV above another's."}], "at_the_boundary": [{"defect": "Cl on a site", "searched": {"PET-MAD": {"starts": 23, "forms": 7}, "r²SCAN": {"forms": 3}}, "forms": [{"form": "A", "Cl": {"height_A": 0.34, "neighbours_A": {"Cu": [2.39, 2.44, 2.46, 2.51, 2.54, 2.59, 2.66, 2.71, 2.72, 2.75]}, "next_atom_beyond_those_A": 3.46, "Voronoi_volume_A3": 13.3, "from_the_nearest_Cu_site_A": 0.24, "Bader_charge_e": -0.63}, "over_the_lowest_form_eV": {"r²SCAN": 0.0}}, {"form": "B", "Cl": {"height_A": 0.81, "neighbours_A": {"Cu": [2.3, 2.44, 2.45, 2.61, 2.62, 2.73, 2.73, 2.8, 2.8, 2.8, 2.94]}, "next_atom_beyond_those_A": 3.35, "Voronoi_volume_A3": 13.7, "from_the_nearest_Cu_site_A": 0.25, "Bader_charge_e": -0.59}, "over_the_lowest_form_eV": {"r²SCAN": 0.05}}], "lowest_form_over_the_lowest_state_of_Cl_here_eV": {"r²SCAN": 0.0, "PBEsol": 0.0, "RPBE": 0.05}}, {"defect": "Cl in place of Cu, with one Cu vacancy", "searched": {"PET-MAD": {"starts": 178, "forms": 118, "paths": 95}, "r²SCAN": {"forms": 9, "paths": 7, "further_tops_looked_at": 2}}, "forms": [{"form": "A", "Cl": {"height_A": 0.11, "neighbours_A": {"Cu": [2.42, 2.44, 2.67, 2.71, 2.81, 2.84, 2.89, 2.89, 3.03]}, "next_atom_beyond_those_A": 3.07, "Voronoi_volume_A3": 16.2, "from_the_nearest_Cu_site_A": 1.15, "Bader_charge_e": -0.58}, "emptiest_Cu_site_before_it_was_emptied": {"height_A": 1.05, "neighbours_A": {"Cu": [2.36, 2.46, 2.46, 2.5, 2.53, 2.53, 2.53, 2.53, 2.56, 2.56]}, "next_atom_beyond_those_A": 3.07, "Voronoi_volume_A3": 12.4}, "nearest_atom_to_that_site_now_A": 1.23, "Cl_to_that_A": 1.23, "over_the_lowest_form_eV": {"r²SCAN": 0.0}}, {"form": "B", "Cl": {"height_A": 0.38, "neighbours_A": {"Cu": [2.35, 2.36, 2.38, 2.43, 2.66]}, "next_atom_beyond_those_A": 2.95, "Voronoi_volume_A3": 15.2, "from_the_nearest_Cu_site_A": 1.0, "Bader_charge_e": -0.58}, "emptiest_Cu_site_before_it_was_emptied": {"height_A": 0.54, "neighbours_A": {"Cu": [2.36, 2.45, 2.46, 2.46, 2.47, 2.47, 2.49, 2.49, 2.53, 2.53]}, "next_atom_beyond_those_A": 3.46, "Voronoi_volume_A3": 11.7}, "nearest_atom_to_that_site_now_A": 1.69, "Cl_to_that_A": 1.69, "over_the_lowest_form_eV": {"r²SCAN": 0.02}}, {"form": "C", "Cl": {"height_A": 0.4, "neighbours_A": {"Cu": [2.29, 2.3, 2.37, 2.44, 2.46]}, "next_atom_beyond_those_A": 2.94, "Voronoi_volume_A3": 15.0, "from_the_nearest_Cu_site_A": 1.25, "Bader_charge_e": -0.61}, "emptiest_Cu_site_before_it_was_emptied": {"height_A": 0.54, "neighbours_A": {"Cu": [2.36, 2.45, 2.46, 2.46, 2.47, 2.47, 2.49, 2.49, 2.53, 2.53]}, "next_atom_beyond_those_A": 3.46, "Voronoi_volume_A3": 11.7}, "nearest_atom_to_that_site_now_A": 1.32, "Cl_to_that_A": 1.32, "over_the_lowest_form_eV": {"r²SCAN": 0.03}}, {"form": "D", "Cl": {"height_A": 0.83, "neighbours_A": {"Cu": [2.35, 2.38, 2.39, 2.4, 2.44]}, "next_atom_beyond_those_A": 2.98, "Voronoi_volume_A3": 15.4, "from_the_nearest_Cu_site_A": 1.28, "Bader_charge_e": -0.59}, "emptiest_Cu_site_before_it_was_emptied": {"height_A": 1.05, "neighbours_A": {"Cu": [2.36, 2.46, 2.46, 2.5, 2.53, 2.53, 2.53, 2.53, 2.56, 2.56]}, "next_atom_beyond_those_A": 3.07, "Voronoi_volume_A3": 12.4}, "nearest_atom_to_that_site_now_A": 1.3, "Cl_to_that_A": 1.3, "over_the_lowest_form_eV": {"r²SCAN": 0.05}}, {"form": "E", "Cl": {"height_A": 0.68, "neighbours_A": {"Cu": [2.35, 2.37, 2.41, 2.44, 2.64]}, "next_atom_beyond_those_A": 2.92, "Voronoi_volume_A3": 15.3, "from_the_nearest_Cu_site_A": 1.02, "Bader_charge_e": -0.61}, "emptiest_Cu_site_before_it_was_emptied": {"height_A": 0.54, "neighbours_A": {"Cu": [2.36, 2.45, 2.46, 2.46, 2.47, 2.47, 2.49, 2.49, 2.53, 2.53]}, "next_atom_beyond_those_A": 3.46, "Voronoi_volume_A3": 11.7}, "nearest_atom_to_that_site_now_A": 1.56, "Cl_to_that_A": 1.56, "host_atoms_well_off_their_sites": 1, "over_the_lowest_form_eV": {"r²SCAN": 0.07}}], "lowest_form_over_the_lowest_state_of_Cl_here_eV": {"r²SCAN": 0.0, "PBEsol": 0.07, "RPBE": 0.0}, "main_hops": [{"hop": 1, "between_forms": ["B", "D"], "atoms_that_move_A": [["Cu", 2.66], ["Cl", 1.16]], "Cl_at_the_top": {"height_A": 1.1, "neighbours_A": {"Cu": [2.24, 2.31, 2.46, 2.52, 2.53, 2.58, 2.75, 2.76, 2.8]}, "next_atom_beyond_those_A": 3.23, "Voronoi_volume_A3": 13.3, "Bader_charge_e": -0.61}, "top_over_its_two_ends_eV": {"r²SCAN": [0.62, 0.59]}, "top_over_the_lowest_form_eV": {"r²SCAN": 0.64}}, {"hop": 2, "between_forms": ["C", "E"], "atoms_that_move_A": [["Cu", 2.81], ["Cl", 1.41], ["Cu", 0.89]], "Cl_at_the_top": {"height_A": 0.08, "neighbours_A": {"Cu": [2.25, 2.28, 2.34, 2.54, 2.66]}, "next_atom_beyond_those_A": 2.86, "Voronoi_volume_A3": 14.7, "Bader_charge_e": -0.62}, "top_over_its_two_ends_eV": {"r²SCAN": [0.69, 0.64]}, "top_over_the_lowest_form_eV": {"r²SCAN": 0.72}}], "lowest_route_along_[1-10]": {"hops_in_a_repeat": 4, "repeat_A": {"[1-10]": 2.53, "[11-4]": 0.0}, "highest_hop": 1, "migration_barrier_eV": {"r²SCAN": 0.64, "PBEsol": 0.57, "RPBE": 0.57}}, "lowest_route_along_[11-4]": {"hops_in_a_repeat": 10, "repeat_A": {"[1-10]": 2.53, "[11-4]": 7.58}, "highest_hop": 2, "migration_barrier_eV": {"r²SCAN": 0.72, "PBEsol": 0.78, "RPBE": 0.64}}}, {"defect": "Cl as an interstitial, or on a site beside an interstitial Cu atom", "searched": {"PET-MAD": {"starts": 151, "forms": 65, "paths": 1325}, "r²SCAN": {"forms": 9, "paths": 7, "further_tops_looked_at": 42}}, "forms": [{"form": "A", "Cl": {"height_A": 0.61, "neighbours_A": {"Cu": [2.23, 2.29, 2.3, 2.4]}, "next_atom_beyond_those_A": 2.66, "Voronoi_volume_A3": 13.3, "from_the_nearest_Cu_site_A": 0.68, "Bader_charge_e": -0.6}, "Cu_atom_farthest_off_a_site": {"height_A": 0.32, "neighbours_A": {"Cu": [2.3, 2.3, 2.31, 2.37, 2.38, 2.51, 2.52], "Cl": [2.4]}, "next_atom_beyond_those_A": 3.0, "Voronoi_volume_A3": 11.5, "from_the_nearest_Cu_site_A": 1.76}, "Cl_to_that_A": 2.4, "host_atoms_well_off_their_sites": 1, "over_the_lowest_form_eV": {"r²SCAN": 0.0}}, {"form": "B", "Cl": {"height_A": 1.23, "neighbours_A": {"Cu": [2.27, 2.34, 2.35, 2.35, 2.41]}, "next_atom_beyond_those_A": 2.72, "Voronoi_volume_A3": 13.1, "from_the_nearest_Cu_site_A": 1.27, "Bader_charge_e": -0.61}, "Cu_atom_farthest_off_a_site": {"height_A": 0.11, "neighbours_A": {"Cu": [2.32, 2.33, 2.36, 2.38, 2.39, 2.57, 2.67, 2.86, 2.89, 2.95], "Cl": [2.35]}, "next_atom_beyond_those_A": 3.29, "Voronoi_volume_A3": 11.7, "from_the_nearest_Cu_site_A": 1.34}, "Cl_to_that_A": 2.35, "host_atoms_well_off_their_sites": 2, "over_the_lowest_form_eV": {"r²SCAN": 0.13}}, {"form": "C", "Cl": {"height_A": 0.47, "neighbours_A": {"Cu": [2.21, 2.28, 2.29, 2.34, 2.38, 2.4, 2.45, 2.47]}, "next_atom_beyond_those_A": 3.18, "Voronoi_volume_A3": 11.1, "from_the_nearest_Cu_site_A": 1.86, "Bader_charge_e": -0.67}, "over_the_lowest_form_eV": {"r²SCAN": 0.13}}, {"form": "D", "Cl": {"height_A": 0.12, "neighbours_A": {"Cu": [2.32, 2.34, 2.37, 2.38, 2.43, 2.53]}, "next_atom_beyond_those_A": 2.87, "Voronoi_volume_A3": 13.1, "from_the_nearest_Cu_site_A": 0.78, "Bader_charge_e": -0.62}, "Cu_atom_farthest_off_a_site": {"height_A": 0.51, "neighbours_A": {"Cu": [2.24, 2.24, 2.34, 2.43, 2.45, 2.47, 2.61, 2.62], "Cl": [2.43]}, "next_atom_beyond_those_A": 3.05, "Voronoi_volume_A3": 11.5, "from_the_nearest_Cu_site_A": 1.73}, "Cl_to_that_A": 2.43, "host_atoms_well_off_their_sites": 1, "over_the_lowest_form_eV": {"r²SCAN": 0.23}}, {"form": "E", "Cl": {"height_A": 0.67, "neighbours_A": {"Cu": [2.29, 2.42, 2.44, 2.57, 2.68, 2.73, 2.78, 2.82, 2.88, 2.89]}, "next_atom_beyond_those_A": 3.0, "Voronoi_volume_A3": 13.9, "from_the_nearest_Cu_site_A": 0.4, "Bader_charge_e": -0.59}, "Cu_atom_farthest_off_a_site": {"height_A": 0.5, "neighbours_A": {"Cu": [2.21, 2.24, 2.29, 2.31, 2.33, 2.34, 2.4, 2.4]}, "next_atom_beyond_those_A": 2.89, "Voronoi_volume_A3": 10.5, "from_the_nearest_Cu_site_A": 1.83}, "Cl_to_that_A": 3.74, "host_atoms_well_off_their_sites": 1, "over_the_lowest_form_eV": {"r²SCAN": 0.32}}, {"form": "F", "Cl": {"height_A": 0.17, "neighbours_A": {"Cu": [2.31, 2.36, 2.48, 2.5, 2.52, 2.64, 2.74, 2.84]}, "next_atom_beyond_those_A": 2.92, "Voronoi_volume_A3": 13.6, "from_the_nearest_Cu_site_A": 0.52, "Bader_charge_e": -0.62}, "Cu_atom_farthest_off_a_site": {"height_A": 1.39, "neighbours_A": {"Cu": [2.34, 2.35, 2.39, 2.44, 2.46, 2.47, 2.61, 2.68, 2.71, 2.74, 2.76]}, "next_atom_beyond_those_A": 3.39, "Voronoi_volume_A3": 12.0, "from_the_nearest_Cu_site_A": 1.42}, "Cl_to_that_A": 4.48, "host_atoms_well_off_their_sites": 4, "over_the_lowest_form_eV": {"r²SCAN": 0.51}}], "lowest_form_over_the_lowest_state_of_Cl_here_eV": {"r²SCAN": 0.68, "PBEsol": 0.66, "RPBE": 0.64}, "main_hops": [{"hop": 1, "between_forms": ["E", "E"], "atoms_that_move_A": [["Cu", 0.48]], "Cu_at_the_top": {"height_A": 0.5, "neighbours_A": {"Cu": [2.21, 2.24, 2.29, 2.31, 2.33, 2.34, 2.4, 2.4]}, "next_atom_beyond_those_A": 2.89, "Voronoi_volume_A3": 10.5, "Bader_charge_e": -0.12}, "top": "Its higher end, as no barrier was found between the two.", "top_over_its_two_ends_eV": {"r²SCAN": [0.0, 0.0]}, "top_over_the_lowest_form_eV": {"r²SCAN": 0.32}}, {"hop": 2, "between_forms": ["E", "B"], "atoms_that_move_A": [["Cu", 2.03], ["Cu", 1.91], ["Cl", 1.49], ["Cu", 1.42]], "Cl_at_the_top": {"height_A": 0.82, "neighbours_A": {"Cu": [2.33, 2.4, 2.49, 2.53, 2.59, 2.6, 2.78, 2.88, 2.92, 2.93, 2.95]}, "next_atom_beyond_those_A": 3.25, "Voronoi_volume_A3": 13.6, "Bader_charge_e": -0.6}, "top_over_its_two_ends_eV": {"r²SCAN": [0.07, 0.27]}, "top_over_the_lowest_form_eV": {"r²SCAN": 0.4}}, {"hop": 3, "between_forms": ["C", "A"], "atoms_that_move_A": [["Cl", 1.81], ["Cu", 1.64]], "Cl_at_the_top": {"height_A": 0.53, "neighbours_A": {"Cu": [2.2, 2.2, 2.4, 2.47, 2.48, 2.49, 2.66, 2.67]}, "next_atom_beyond_those_A": 2.84, "Voronoi_volume_A3": 12.2, "Bader_charge_e": -0.64}, "top_over_its_two_ends_eV": {"r²SCAN": [0.31, 0.44]}, "top_over_the_lowest_form_eV": {"r²SCAN": 0.44}}, {"hop": 4, "between_forms": ["one that isn't listed", "F"], "atoms_that_move_A": [["Cu", 1.38], ["Cu", 1.33], ["Cu", 1.29], ["Cu", 1.0]], "Cu_at_the_top": {"height_A": 0.67, "neighbours_A": {"Cu": [2.27, 2.29, 2.3, 2.33, 2.33, 2.43, 2.49, 2.53, 2.57]}, "next_atom_beyond_those_A": 3.07, "Voronoi_volume_A3": 11.0, "Bader_charge_e": -0.06}, "top_over_the_lowest_form_eV": {"r²SCAN": 0.52}}, {"hop": 5, "between_forms": ["F", "D"], "atoms_that_move_A": [["Cu", 1.59], ["Cu", 1.57], ["Cu", 1.25], ["Cu", 0.96]], "Cu_at_the_top": {"height_A": 0.18, "neighbours_A": {"Cu": [2.28, 2.29, 2.31, 2.32, 2.36, 2.42, 2.55, 2.67, 2.8]}, "next_atom_beyond_those_A": 3.13, "Voronoi_volume_A3": 11.6, "Bader_charge_e": -0.05}, "top_over_its_two_ends_eV": {"r²SCAN": [0.11, 0.38]}, "top_over_the_lowest_form_eV": {"r²SCAN": 0.62}}], "lowest_route_along_[1-10]": {"hops_in_a_repeat": 3, "repeat_A": {"[1-10]": 2.53, "[11-4]": 0.0}, "highest_hop": 2, "migration_barrier_eV": {"r²SCAN": 0.4, "PBEsol": 0.41, "RPBE": 0.34}}, "lowest_route_along_[11-4]": {"hops_in_a_repeat": 12, "repeat_A": {"[1-10]": 2.53, "[11-4]": 7.58}, "highest_hop": 5, "migration_barrier_eV": {"r²SCAN": 0.62, "PBEsol": 0.65, "RPBE": 0.54}}}], "result": {"in the perfect crystal": {"carried_in_r²SCAN_by": "Cl in place of Cu, with one Cu vacancy", "activation_energy_eV": {"r²SCAN": 1.44, "PBEsol": 1.6, "RPBE": 1.24}}, "along [1-10]": {"carried_in_r²SCAN_by": "Cl in place of Cu, with one Cu vacancy", "activation_energy_eV": {"r²SCAN": 0.64, "PBEsol": 0.63, "RPBE": 0.57}}, "along [11-4]": {"carried_in_r²SCAN_by": "Cl in place of Cu, with one Cu vacancy", "activation_energy_eV": {"r²SCAN": 0.72, "PBEsol": 0.85, "RPBE": 0.64}}, "segregation_energy_eV_negative_if_bound": {"r²SCAN": -0.78, "PBEsol": -0.69, "RPBE": -0.69}, "easiest_top_over_the_lowest_state_in_the_perfect_crystal_eV": {"r²SCAN": -0.14, "PBEsol": -0.06, "RPBE": -0.12}, "easiest_direction_less_the_perfect_crystal_eV": {"r²SCAN": -0.8, "PBEsol": -0.96, "RPBE": -0.67}, "agreement": "The methods agree on the sign. In r²SCAN, PBEsol and RPBE the activation energy is lower along the boundary. They span 0.29 eV, or 30% of the largest.", "with_the_segregation_energy_counted": {"about": "That difference plus the segregation energy is the change in the activation energy of the flux of Cl, while it's dilute and in equilibrium with the perfect crystal. A strongly bound one soon fills its sites, and then gains less.", "easiest_direction_less_the_perfect_crystal_eV": {"r²SCAN": -1.58, "PBEsol": -1.66, "RPBE": -1.36}, "agreement": "The methods agree on the sign. In r²SCAN, PBEsol and RPBE that flux has a lower activation energy along the boundary. They span 0.30 eV, or 18% of the largest."}, "log10_rates": {"about": "The common logarithm of (kT/h) exp(−E/kT), per second, with that activation energy as E. The prefactor is assumed, and entropies and correlation are left out, so it may be off by a few powers of ten.", "at_100_C": {"easiest direction": {"r²SCAN": 4.2, "PBEsol": 4.4, "RPBE": 5.2, "spread": 1.0}, "perfect crystal": {"r²SCAN": -6.6, "PBEsol": -8.7, "RPBE": -3.9, "spread": 4.8}}, "at_400_C": {"easiest direction": {"r²SCAN": 8.4, "PBEsol": 8.4, "RPBE": 8.9, "spread": 0.5}, "perfect crystal": {"r²SCAN": 2.4, "PBEsol": 1.2, "RPBE": 3.9, "spread": 2.7}}}}, "structures": {"of": "Cl in place of Cu, with one Cu vacancy, at the boundary, relaxed in r²SCAN", "cell_A": [[5.0567, 7.5851, 0.0], [-5.0567, 7.5851, 0.0], [0.0, 0.0, 24.3459]], "boundary_at_z_A": 12.17, "symbols": "Cu Cu Cu Cu Cu Cu Cu Cu Cu Cu Cu Cu Cu Cu Cu Cu Cu Cu Cu Cu Cu Cu Cu Cu Cu Cu Cu Cu Cu Cu Cu Cu Cu Cu Cu Cu Cu Cu Cu Cu Cu Cu Cu Cu Cu Cu Cu Cu Cu Cu Cu Cu Cu Cu Cu Cu Cu Cu Cu Cu Cu Cu Cu Cu Cu Cu Cu Cu Cu Cu Cu Cu Cu Cu Cu Cu Cu Cu Cu Cu Cu Cu Cu Cu Cu Cu Cu Cu Cu Cu Cu Cu Cu Cu Cu Cu Cu Cu Cu Cu Cu Cu Cu Cu Cu Cu Cu Cu Cu Cu Cu Cu Cu Cu Cu Cu Cu Cu Cu Cu Cu Cu Cu Cu Cu Cu Cu Cu Cu Cu Cu Cu Cu Cu Cu Cu Cu Cu Cu Cu Cu Cu Cu Cu Cu Cu Cu Cu Cu Cu Cu Cu Cu Cu Cu Cu Cu Cu Cl", "lowest_form_A": [[-2.53, 8.45, 0.55], [-1.26, 10.5, 1.05], [-2.53, 12.67, 1.56], [-1.26, 8.88, 22.79], [-2.53, 14.29, 23.3], [-1.26, 12.24, 23.8], [0.0, 0.87, 0.55], [1.26, 2.92, 1.05], [0.0, 5.09, 1.56], [1.26, 1.3, 22.79], [0.0, 6.71, 23.3], [1.26, 4.66, 23.8], [0.0, 8.45, 0.55], [1.26, 10.5, 1.05], [0.0, 12.67, 1.56], [1.26, 8.88, 22.79], [0.0, 14.29, 23.3], [1.26, 12.24, 23.8], [2.53, 8.45, 0.55], [3.79, 10.5, 1.05], [2.53, 12.67, 1.56], [3.79, 8.88, 22.79], [2.53, 14.29, 23.3], [3.79, 12.24, 23.8], [-1.26, 14.72, 2.22], [-2.53, 9.26, 2.86], [-1.26, 11.39, 3.38], [-2.52, 13.48, 3.99], [-1.26, 7.98, 4.62], [-2.52, 10.11, 5.2], [-1.26, 12.22, 5.77], [-2.52, 14.31, 6.39], [-1.26, 8.82, 6.98], [-2.52, 10.95, 7.56], [-1.26, 13.05, 8.18], [-2.52, 15.14, 8.78], [-1.26, 9.67, 9.32], [-2.52, 11.78, 9.96], [-1.26, 13.86, 10.6], [-1.27, 10.46, 11.63], [-2.53, 14.29, 12.71], [-1.25, 12.23, 13.21], [-2.52, 10.15, 13.81], [-1.25, 8.02, 14.41], [-2.52, 13.49, 15.03], [-1.25, 11.38, 15.58], [-2.52, 9.28, 16.17], [-1.26, 14.77, 16.79], [-2.53, 12.64, 17.37], [-1.26, 10.53, 17.96], [-2.53, 8.44, 18.57], [-1.26, 13.92, 19.16], [-2.53, 11.79, 19.73], [-1.26, 9.7, 20.36], [-2.53, 7.6, 20.96], [-1.26, 13.05, 21.49], [-2.53, 10.94, 22.13], [1.27, 7.14, 2.22], [0.0, 1.67, 2.86], [1.27, 3.8, 3.38], [0.0, 5.89, 3.99], [1.27, 0.4, 4.62], [0.01, 2.53, 5.19], [1.27, 4.63, 5.77], [0.01, 6.72, 6.4], [1.27, 1.24, 6.98], [0.0, 3.38, 7.55], [1.28, 5.46, 8.18], [-0.0, 7.55, 8.78], [1.28, 2.09, 9.32], [0.03, 4.2, 9.96], [1.29, 6.28, 10.59], [-0.03, 0.87, 11.1], [1.3, 2.87, 11.63], [0.08, 6.7, 12.72], [1.26, 4.64, 13.21], [0.01, 2.5, 13.73], [1.26, 0.43, 14.41], [-0.0, 5.91, 15.02], [1.26, 3.79, 15.58], [0.0, 1.7, 16.16], [1.27, 7.18, 16.79], [0.0, 5.06, 17.37], [1.27, 2.94, 17.95], [0.0, 0.86, 18.57], [1.27, 6.34, 19.16], [0.0, 4.2, 19.73], [1.27, 2.11, 20.36], [0.0, 0.02, 20.96], [1.26, 5.47, 21.49], [0.0, 3.35, 22.13], [1.26, 14.73, 2.22], [0.0, 9.26, 2.86], [1.26, 11.39, 3.39], [0.0, 13.48, 3.99], [1.27, 7.98, 4.62], [0.0, 10.11, 5.19], [1.27, 12.22, 5.78], [0.0, 14.3, 6.4], [1.27, 8.83, 6.98], [0.01, 10.96, 7.55], [1.27, 13.05, 8.2], [0.02, 15.14, 8.79], [1.27, 9.69, 9.3], [-0.01, 11.79, 9.96], [1.24, 13.8, 10.63], [0.06, 8.46, 11.1], [1.27, 10.52, 11.64], [-0.07, 14.29, 12.72], [1.28, 12.3, 13.21], [0.0, 10.09, 13.74], [1.27, 8.04, 14.39], [0.01, 13.5, 15.02], [1.27, 11.38, 15.55], [0.0, 9.28, 16.16], [1.27, 14.76, 16.79], [0.0, 12.64, 17.37], [1.26, 10.53, 17.94], [0.0, 8.44, 18.57], [1.26, 13.92, 19.15], [0.0, 11.79, 19.73], [1.26, 9.7, 20.36], [0.0, 7.61, 20.96], [1.27, 13.06, 21.49], [0.0, 10.94, 22.13], [3.79, 14.73, 2.22], [2.53, 9.26, 2.86], [3.8, 11.39, 3.39], [2.53, 13.48, 3.99], [3.8, 7.98, 4.62], [2.53, 10.11, 5.19], [3.8, 12.22, 5.78], [2.54, 14.3, 6.4], [3.8, 8.83, 6.98], [2.53, 10.95, 7.55], [3.8, 13.04, 8.2], [2.54, 15.14, 8.8], [3.8, 9.69, 9.31], [2.54, 11.79, 9.95], [3.84, 13.8, 10.61], [2.54, 8.47, 11.13], [3.81, 10.52, 11.64], [3.78, 12.29, 13.22], [2.54, 10.11, 13.73], [3.79, 8.04, 14.39], [2.53, 13.5, 15.01], [3.79, 11.38, 15.55], [2.53, 9.28, 16.16], [3.79, 14.76, 16.78], [2.53, 12.64, 17.36], [3.8, 10.53, 17.94], [2.53, 8.44, 18.57], [3.79, 13.92, 19.15], [2.53, 11.79, 19.72], [3.8, 9.7, 20.36], [2.53, 7.61, 20.96], [3.79, 13.06, 21.48], [2.53, 10.94, 22.13], [-2.48, 7.67, 12.07]], "top_of_the_easiest_route_A": [[-2.53, 8.45, 0.55], [-1.26, 10.5, 1.05], [-2.53, 12.67, 1.56], [-1.26, 8.88, 22.79], [-2.53, 14.29, 23.3], [-1.26, 12.24, 23.8], [0.0, 0.87, 0.55], [1.26, 2.92, 1.05], [0.0, 5.09, 1.56], [1.26, 1.3, 22.79], [0.0, 6.71, 23.3], [1.26, 4.66, 23.8], [0.0, 8.45, 0.55], [1.26, 10.5, 1.05], [0.0, 12.67, 1.56], [1.26, 8.88, 22.79], [0.0, 14.29, 23.3], [1.26, 12.24, 23.8], [2.53, 8.45, 0.55], [3.79, 10.5, 1.05], [2.53, 12.67, 1.56], [3.79, 8.88, 22.79], [2.53, 14.29, 23.3], [3.79, 12.24, 23.8], [-1.27, 14.71, 2.22], [-2.54, 9.24, 2.86], [-1.28, 11.37, 3.39], [-2.55, 13.45, 3.99], [-1.29, 7.95, 4.62], [-2.56, 10.07, 5.2], [-1.31, 12.17, 5.78], [-2.56, 14.26, 6.41], [-1.3, 8.75, 6.98], [-2.6, 10.9, 7.56], [-1.32, 12.97, 8.2], [-2.59, 15.08, 8.82], [-1.32, 9.63, 9.24], [-2.54, 11.7, 10.01], [-1.3, 13.8, 10.59], [-2.4, 14.3, 12.71], [-1.17, 12.02, 12.46], [-2.43, 10.23, 13.74], [-1.17, 8.15, 14.36], [-2.43, 13.53, 14.98], [-1.19, 11.45, 15.55], [-2.47, 9.35, 16.14], [-1.21, 14.82, 16.77], [-2.47, 12.69, 17.34], [-1.21, 10.58, 17.94], [-2.48, 8.49, 18.55], [-1.23, 13.96, 19.15], [-2.49, 11.82, 19.72], [-1.24, 9.72, 20.35], [-2.51, 7.63, 20.96], [-1.25, 13.07, 21.48], [-2.52, 10.94, 22.12], [1.26, 7.13, 2.22], [-0.01, 1.65, 2.86], [1.25, 3.78, 3.39], [-0.02, 5.87, 3.99], [1.24, 0.36, 4.62], [-0.03, 2.48, 5.19], [1.23, 4.59, 5.78], [-0.04, 6.67, 6.41], [1.22, 1.18, 6.98], [-0.07, 3.31, 7.53], [1.23, 5.4, 8.19], [-0.03, 7.46, 8.85], [1.13, 2.04, 9.27], [-0.0, 4.1, 9.92], [1.26, 6.15, 10.63], [-0.29, 0.79, 11.16], [1.22, 2.84, 11.65], [0.12, 7.0, 12.58], [1.35, 4.74, 13.1], [0.06, 2.61, 13.76], [1.32, 0.52, 14.38], [0.09, 6.01, 14.93], [1.33, 3.87, 15.52], [0.06, 1.76, 16.16], [1.33, 7.23, 16.75], [0.06, 5.12, 17.32], [1.31, 3.0, 17.93], [0.04, 0.9, 18.56], [1.31, 6.37, 19.14], [0.03, 4.24, 19.71], [1.29, 2.14, 20.34], [0.02, 0.04, 20.96], [1.28, 5.48, 21.48], [0.01, 3.36, 22.12], [1.26, 14.72, 2.22], [-0.01, 9.24, 2.86], [1.25, 11.36, 3.39], [-0.02, 13.45, 3.99], [1.24, 7.95, 4.63], [-0.03, 10.07, 5.2], [1.22, 12.17, 5.77], [-0.04, 14.25, 6.4], [1.22, 8.77, 7.01], [-0.06, 10.9, 7.56], [1.19, 12.97, 8.2], [-0.06, 15.06, 8.8], [1.14, 9.62, 9.36], [-0.11, 11.66, 10.02], [1.18, 13.62, 10.67], [-0.77, 9.64, 11.7], [1.34, 10.61, 11.69], [0.02, 14.24, 12.75], [1.37, 12.34, 13.27], [0.12, 10.23, 13.84], [1.37, 8.11, 14.35], [0.07, 13.54, 15.04], [1.35, 11.46, 15.61], [0.08, 9.33, 16.17], [1.32, 14.83, 16.78], [0.06, 12.7, 17.38], [1.32, 10.58, 17.96], [0.05, 8.48, 18.57], [1.3, 13.96, 19.16], [0.03, 11.82, 19.73], [1.29, 9.72, 20.36], [0.02, 7.62, 20.96], [1.28, 13.07, 21.49], [0.01, 10.94, 22.13], [3.78, 14.72, 2.22], [2.52, 9.24, 2.86], [3.77, 11.36, 3.38], [2.5, 13.45, 3.98], [3.77, 7.95, 4.62], [2.49, 10.07, 5.19], [3.75, 12.18, 5.77], [2.48, 14.24, 6.39], [3.75, 8.77, 6.99], [2.47, 10.89, 7.54], [3.76, 12.99, 8.18], [2.47, 15.02, 8.74], [3.68, 9.6, 9.33], [2.49, 11.71, 9.88], [3.82, 13.61, 10.68], [2.22, 8.42, 11.17], [3.77, 10.48, 11.65], [2.59, 14.37, 12.71], [3.91, 12.38, 13.12], [2.62, 10.2, 13.79], [3.88, 8.1, 14.36], [2.62, 13.6, 15.02], [3.87, 11.48, 15.54], [2.6, 9.34, 16.16], [3.86, 14.83, 16.77], [2.59, 12.71, 17.36], [3.84, 10.59, 17.93], [2.57, 8.48, 18.56], [3.84, 13.96, 19.15], [2.56, 11.83, 19.72], [3.82, 9.73, 20.35], [2.55, 7.63, 20.96], [3.81, 13.07, 21.48], [2.54, 10.95, 22.13], [-2.54, 8.42, 11.08]]}, "notes_on_the_results": {"doubts": ["For Cl as an interstitial, or on a site beside an interstitial Cu atom, at the boundary: its highest hop along [1-10] moves 4 atoms at once, by 6.8 Å in all, in a cell only 9.1 Å wide, so its barrier may depend on that width."]}, "run_times": ["search for forms and paths on the learned potential PET-MAD, 20 runs (107 to 161 atoms): 2 to 2,142 s each on 8 vCPUs (AMD EPYC, Intel Xeon).", "search for forms and paths on the learned potential PET-MAD, 2 runs (159 to 161 atoms): 2,034 to 6,179 s each on 16 vCPUs (AMD EPYC, Intel Xeon).", "force constants on the learned potential PET-MAD, from which DFT's optimiser starts, 17 runs (159 to 161 atoms): 43 to 192 s each on 8 vCPUs (AMD EPYC, Intel Xeon).", "r²SCAN relaxations of forms, paths and saddles in the DFT code, 25 runs (159 to 161 atoms): 10 to 124 s each on one H100.", "r²SCAN single point, with a search for lower electronic states, in the DFT code, 23 runs (107 to 161 atoms): 32 to 65 s each on one H100.", "PBEsol stresses of the perfect crystal, for its lattice, in the DFT code (1 atoms): 4 s on 16 vCPUs (AMD EPYC).", "PBEsol single point, with a search for lower electronic states, in the DFT code, 9 runs (159 to 161 atoms): 26 to 41 s each on one H100.", "RPBE stresses of the perfect crystal, for its lattice, in the DFT code (1 atoms): 5 s on 16 vCPUs (AMD EPYC).", "RPBE single point, with a search for lower electronic states, in the DFT code, 9 runs (159 to 161 atoms): 27 to 31 s each on one H100.", "r²SCAN single point, with a search for lower electronic states, in the DFT code, 2 runs (108 to 160 atoms): 371 to 700 s each on 16 vCPUs (AMD EPYC).", "PBEsol single point, with a search for lower electronic states, in the DFT code (160 atoms): 28 s on one H200.", "RPBE single point, with a search for lower electronic states, in the DFT code (160 atoms): 31 s on one H200.", "r²SCAN relaxations of forms, paths and saddles in the DFT code, 5 runs (107 to 108 atoms): 131 to 845 s each on 8 vCPUs (AMD EPYC, Intel Xeon).", "PBEsol single point, with a search for lower electronic states, in the DFT code, 4 runs (107 to 108 atoms): 364 to 733 s each on 8 vCPUs (AMD EPYC, Intel Xeon).", "RPBE single point, with a search for lower electronic states, in the DFT code, 4 runs (107 to 108 atoms): 389 to 1,819 s each on 8 vCPUs (AMD EPYC, AMD EPYC 9755, Intel Xeon)."]}